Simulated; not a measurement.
{"subject": "Diffusion of Ti along the Σ11 (113)[1-10] symmetric tilt boundary of Mo (bcc)", "series": ["Solutes and the host's own atoms diffusing along the Σ11 (113)[1-10] symmetric tilt boundary of Mo (bcc), in which the moving element changes", "Diffusion of Ti along grain boundaries of Mo (bcc), in which the boundary changes", "Diffusion of Ti along the Σ11 (113)[1-10] symmetric tilt boundary of metals, in which the host changes"], "method": "Plane-wave PAW r²SCAN, at a cutoff of 450 eV, with no spin–orbit coupling, zero-point energy, tunnelling or entropy. The periodic cell has 168 sites and one defect, 10.0 Å from its images. Its size is fixed, as are the atoms at its second boundary, 13.6 Å away. The perfect crystal's cell has 128 sites, and meshes that are about as dense. A learned potential proposed the defect's forms and the hops between them, some of several atoms at once, within about 4.5 Å of the boundary. An optimiser of ours then relaxed on r²SCAN's forces the forms that might be lowest, and the forms and saddles of the lowest routes, aiming at 0.03 eV/Å, on 4 k-points and with a Gaussian smearing of 0.25 eV. Those runs had no spin. It passed by those of the host's hops that the potential, corrected by the case's DFT results, put about 0.3 eV or more under their route's top. Hops in which atoms pass from site to site in a ring round the cell were left out. Each relaxed hop was traced from end to end, in steps that move no atom by more than about 1 Å, so a short one may have no points but its ends and its top. No frequencies were calculated. Each energy is a single point on 22 k-points, with a search for lower electronic states, extrapolated from a smearing of 0.15 eV. There the program solves a few k-points and interpolates to the rest, and the search's trials take a coarser mesh. The other methods are such single points on r²SCAN's deciding structures, on 22 k-points, scaled to their own volume of Mo: PBEsol (330 eV, lengths × 0.9932) and RPBE (330 eV, lengths × 1.008). Lengths, charges and moments are r²SCAN's. A route is a chain of hops that carries Ti on without end, at least partly along the named direction, and its migration barrier is its highest point over that defect's lowest form. A guest and its vacancy or extra atom travel together, within about half the cell's width, so routes on which they part are left out. Each activation energy counts from the lowest state in its own cell, so where the boundary binds the mover it can have a higher one than the crystal and still carry more. An activation energy adds the cost of forming that defect from the lowest state of Ti in the same cell, with the host's atoms taken from or given to the perfect crystal.", "known_errors": "In random cases without a gap, a second search, twice as hard and on another potential, changed the easiest direction's value by 0.03 eV on average (2% of the mean value), and by over 0.1 eV in 4 of 32, and the other direction's by 0.02 eV on average (1% of the mean value), and by over 0.1 eV in 3 of 32. In tests, mostly of metals' grain boundaries, a new search in a cell of about twice the area changed the easiest direction's value by 0.15 eV on average (8% of the mean value), and by over 0.1 eV in 7 of 12, and the other direction's by 0.13 eV on average (6% of the mean value), and by over 0.1 eV in 3 of 11. One ordered boundary or interface at 0 K isn't a real one, which is more disordered and has many routes.", "lab_check": "This sort missed its lab check, of activation energies in metals. Differences between guests in one metal were off by 0.41 eV, or 148% of their measured size. Differences between metals' self-diffusion were off by 0.50 eV, or 54% of their measured size. Most guests' measurements are of the triple product, which includes segregation, and were compared with the route's top over the guest in the perfect crystal. The median of three of our higher-energy boundaries stood for a polycrystal. Each was taken in its easiest direction, though a real polycrystal needs the harder ones too.", "clean_boundary": {"method": "r²SCAN", "crystal": "bcc", "sigma": 11, "disorientation_deg": 50.48, "energy_J_m2": 2.032, "excess_volume_A": 0.28, "work_of_separation_J_m2": 4.6, "roomiest_hole_radius_A": 2.22, "roomiest_hole_radius_in_the_bulk_A": 1.76, "repeat_in_coincidence_cells": 1, "found_by": "A search of 5,109 trials on interatomic potentials, ranked by the learned PET-MAD, varied the grains' slide, the boundary's number of atoms and its repeat, at the crystal's composition. r²SCAN relaxed the lowest candidates, and this is the lowest of those that ended soundly, or the simplest that ties with it."}, "in_the_perfect_crystal": [{"defect": "Ti on a site", "searched": {"PET-MAD": {"starts": 5, "forms": 1}, "r²SCAN": {"forms": 1}}, "forms": [{"form": "A", "Ti": {"neighbours_A": {"Mo": [2.74, 2.74, 2.74, 2.74, 2.74, 2.74, 2.74, 2.74, 3.14, 3.14, 3.14, 3.14, 3.14, 3.14]}, "next_atom_beyond_those_A": 4.46, "Voronoi_volume_A3": 15.8, "from_the_nearest_Mo_site_A": 0.0, "Bader_charge_e": 1.2}, "over_the_lowest_form_eV": {"r²SCAN": 0.0}}], "lowest_form_over_the_lowest_state_of_Ti_here_eV": {"r²SCAN": 0.0, "PBEsol": 0.0, "RPBE": 0.0}}, {"defect": "Ti in place of Mo, with one Mo vacancy", "searched": {"PET-MAD": {"starts": 25, "forms": 8, "paths": 19}, "r²SCAN": {"forms": 7, "paths": 3}}, "forms": [{"form": "A", "Ti": {"neighbours_A": {"Mo": [2.74, 2.74, 2.74, 2.74, 2.74, 2.74, 2.75, 2.75, 3.14, 3.14, 3.14, 3.14, 3.15, 3.15]}, "next_atom_beyond_those_A": 4.46, "Voronoi_volume_A3": 15.8, "from_the_nearest_Mo_site_A": 0.0, "Bader_charge_e": 1.21}, "emptiest_Mo_site_before_it_was_emptied": {"neighbours_A": {"Mo": [2.73, 2.73, 2.73, 2.73, 2.73, 2.73, 2.73, 2.73, 3.15, 3.15, 3.15, 3.15, 3.15, 3.15]}, "next_atom_beyond_those_A": 4.46, "Voronoi_volume_A3": 15.6}, "nearest_atom_to_that_site_now_A": 2.71, "Ti_to_that_A": 6.86, "over_the_lowest_form_eV": {"r²SCAN": 0.0}}, {"form": "B", "Ti": {"neighbours_A": {"Mo": [2.74, 2.74, 2.74, 2.74, 2.74, 2.74, 2.74, 2.74, 3.14, 3.14, 3.14, 3.14, 3.17, 3.17]}, "next_atom_beyond_those_A": 4.46, "Voronoi_volume_A3": 15.8, "from_the_nearest_Mo_site_A": 0.0, "Bader_charge_e": 1.19}, "emptiest_Mo_site_before_it_was_emptied": {"neighbours_A": {"Mo": [2.73, 2.73, 2.73, 2.73, 2.73, 2.73, 2.73, 2.73, 3.15, 3.15, 3.15, 3.15, 3.15, 3.15]}, "next_atom_beyond_those_A": 4.46, "Voronoi_volume_A3": 15.6}, "nearest_atom_to_that_site_now_A": 2.71, "Ti_to_that_A": 6.3, "over_the_lowest_form_eV": {"r²SCAN": 0.02}}, {"form": "C", "Ti": {"neighbours_A": {"Mo": [2.74, 2.74, 2.74, 2.74, 2.74, 2.74, 2.75, 2.75, 3.13, 3.13, 3.13, 3.13, 3.15, 3.15]}, "next_atom_beyond_those_A": 4.45, "Voronoi_volume_A3": 15.8, "from_the_nearest_Mo_site_A": 0.01, "Bader_charge_e": 1.21}, "emptiest_Mo_site_before_it_was_emptied": {"neighbours_A": {"Mo": [2.73, 2.73, 2.73, 2.73, 2.73, 2.73, 2.73, 2.73, 3.15, 3.15, 3.15, 3.15, 3.15, 3.15]}, "next_atom_beyond_those_A": 4.46, "Voronoi_volume_A3": 15.6}, "nearest_atom_to_that_site_now_A": 2.7, "Ti_to_that_A": 4.45, "over_the_lowest_form_eV": {"r²SCAN": 0.05}}, {"form": "D", "Ti": {"neighbours_A": {"Mo": [2.72, 2.72, 2.72, 2.76, 2.76, 2.76, 2.82, 3.09, 3.09, 3.09, 3.18, 3.18, 3.18]}, "next_atom_beyond_those_A": 4.36, "Voronoi_volume_A3": 17.5, "from_the_nearest_Mo_site_A": 0.09, "Bader_charge_e": 1.21}, "emptiest_Mo_site_before_it_was_emptied": {"neighbours_A": {"Mo": [2.73, 2.73, 2.73, 2.73, 2.73, 2.73, 2.73, 2.73, 3.15, 3.15, 3.15, 3.15, 3.15, 3.15]}, "next_atom_beyond_those_A": 4.46, "Voronoi_volume_A3": 15.6}, "nearest_atom_to_that_site_now_A": 2.64, "Ti_to_that_A": 2.64, "over_the_lowest_form_eV": {"r²SCAN": 0.14}}], "lowest_form_over_the_lowest_state_of_Ti_here_eV": {"r²SCAN": 3.07, "PBEsol": 2.99, "RPBE": 2.77}, "main_hops": [{"hop": 1, "between_forms": ["D", "D"], "atoms_that_move_A": [["Ti", 2.55]], "Ti_at_the_top": {"neighbours_A": {"Mo": [2.69, 2.69, 2.69, 2.69, 2.69, 2.69]}, "next_atom_beyond_those_A": 3.38, "Voronoi_volume_A3": 19.6, "Bader_charge_e": 1.18}, "top_over_its_two_ends_eV": {"r²SCAN": [1.12, 1.12]}, "top_over_the_lowest_form_eV": {"r²SCAN": 1.26}}, {"hop": 2, "between_forms": ["C", "D"], "atoms_that_move_A": [["Mo", 2.68]], "Mo_at_the_top": {"neighbours_A": {"Mo": [2.65, 2.65, 2.66, 2.69, 2.69, 2.7]}, "next_atom_beyond_those_A": 3.22, "Voronoi_volume_A3": 19.3, "Bader_charge_e": 0.09}, "top_over_its_two_ends_eV": {"r²SCAN": [1.44, 1.35]}, "top_over_the_lowest_form_eV": {"r²SCAN": 1.49}}], "lowest_route_in_any_direction": {"hops_in_a_repeat": 7, "repeat_A": 2.74, "highest_hop": 2, "migration_barrier_eV": {"r²SCAN": 1.49, "PBEsol": 1.4, "RPBE": 1.32}}}, {"defect": "Ti as an interstitial, or on a site beside an interstitial Mo atom", "not_calculated": "The learned potential put this defect's forms, and any routes that it found, over 1 eV above another's."}], "at_the_boundary": [{"defect": "Ti on a site", "searched": {"PET-MAD": {"starts": 34, "forms": 18}, "r²SCAN": {"forms": 1}}, "forms": [{"form": "A", "Ti": {"height_A": 0.23, "neighbours_A": {"Mo": [2.68, 3.01, 3.01, 3.02, 3.11, 3.11, 3.13, 3.14, 3.18, 3.22, 3.22, 3.27, 3.27, 3.27, 3.27]}, "next_atom_beyond_those_A": 3.69, "Voronoi_volume_A3": 20.2, "from_the_nearest_Mo_site_A": 0.18, "Bader_charge_e": 1.31}, "over_the_lowest_form_eV": {"r²SCAN": 0.0}}], "lowest_form_over_the_lowest_state_of_Ti_here_eV": {"r²SCAN": 0.0, "PBEsol": 0.0, "RPBE": 0.0}}, {"defect": "Ti in place of Mo, with one Mo vacancy", "not_calculated": "The learned potential put this defect's forms, and any routes that it found, over 1 eV above another's."}, {"defect": "Ti as an interstitial, or on a site beside an interstitial Mo atom", "searched": {"PET-MAD": {"starts": 241, "forms": 107, "paths": 1904}, "r²SCAN": {"forms": 31, "paths": 21, "further_tops_looked_at": 33}}, "forms": [{"form": "A", "Ti": {"height_A": 0.49, "neighbours_A": {"Mo": [2.69, 2.74, 2.86, 2.87, 2.99, 3.01, 3.04, 3.06, 3.16, 3.25, 3.26, 3.32, 3.34, 3.36]}, "next_atom_beyond_those_A": 3.46, "Voronoi_volume_A3": 19.0, "from_the_nearest_Mo_site_A": 0.14, "Bader_charge_e": 1.27}, "Mo_atom_farthest_off_a_site": {"height_A": 1.11, "neighbours_A": {"Mo": [2.44, 2.49, 2.59, 2.6, 2.63, 2.67, 2.69, 2.9, 3.05]}, "next_atom_beyond_those_A": 3.28, "Voronoi_volume_A3": 14.9, "from_the_nearest_Mo_site_A": 1.34}, "Ti_to_that_A": 4.84, "host_atoms_well_off_their_sites": 3, "over_the_lowest_form_eV": {"r²SCAN": 0.0}}, {"form": "B", "Ti": {"height_A": 2.56, "neighbours_A": {"Mo": [2.7, 2.78, 2.82, 2.89, 2.95, 2.96, 2.98, 3.0, 3.06, 3.11, 3.16, 3.26, 3.34, 3.4, 3.42]}, "next_atom_beyond_those_A": 4.17, "Voronoi_volume_A3": 18.3, "from_the_nearest_Mo_site_A": 0.18, "Bader_charge_e": 1.26}, "Mo_atom_farthest_off_a_site": {"height_A": 0.39, "neighbours_A": {"Mo": [2.46, 2.51, 2.58, 2.68, 2.71, 2.86, 2.99, 3.02, 3.03, 3.09], "Ti": [3.06]}, "next_atom_beyond_those_A": 3.92, "Voronoi_volume_A3": 15.8, "from_the_nearest_Mo_site_A": 1.36}, "Ti_to_that_A": 3.06, "host_atoms_well_off_their_sites": 3, "over_the_lowest_form_eV": {"r²SCAN": 0.08}}, {"form": "C", "Ti": {"height_A": 1.15, "neighbours_A": {"Mo": [2.39, 2.56, 2.58, 2.63, 2.63, 2.68, 2.68, 2.88, 3.07]}, "next_atom_beyond_those_A": 3.23, "Voronoi_volume_A3": 14.9, "from_the_nearest_Mo_site_A": 1.29, "Bader_charge_e": 0.96}, "Mo_atom_farthest_off_a_site": {"height_A": 0.43, "neighbours_A": {"Mo": [2.45, 2.53, 2.54, 2.7, 2.7, 2.9, 2.99, 2.99, 3.03, 3.03, 3.12]}, "next_atom_beyond_those_A": 3.84, "Voronoi_volume_A3": 15.8, "from_the_nearest_Mo_site_A": 1.31}, "Ti_to_that_A": 5.1, "host_atoms_well_off_their_sites": 2, "over_the_lowest_form_eV": {"r²SCAN": 0.33}}, {"form": "D", "Ti": {"height_A": 0.95, "neighbours_A": {"Mo": [2.24, 2.53, 2.61, 2.61, 2.67, 2.77, 2.91, 2.91]}, "next_atom_beyond_those_A": 3.13, "Voronoi_volume_A3": 15.1, "from_the_nearest_Mo_site_A": 1.41, "Bader_charge_e": 0.95}, "host_atoms_well_off_their_sites": 1, "over_the_lowest_form_eV": {"r²SCAN": 0.51}}, {"form": "E", "Ti": {"height_A": 0.06, "neighbours_A": {"Mo": [2.31, 2.44, 2.49, 2.6, 2.6, 2.64, 2.74, 3.06, 3.06]}, "next_atom_beyond_those_A": 3.55, "Voronoi_volume_A3": 14.6, "from_the_nearest_Mo_site_A": 1.82, "Bader_charge_e": 0.82}, "over_the_lowest_form_eV": {"r²SCAN": 1.36}}, {"form": "F", "Ti": {"height_A": 1.17, "neighbours_A": {"Mo": [2.54, 2.61, 2.63, 2.66, 2.66, 2.75, 2.75]}, "next_atom_beyond_those_A": 3.05, "Voronoi_volume_A3": 15.8, "from_the_nearest_Mo_site_A": 0.17, "Bader_charge_e": 1.09}, "Mo_atom_farthest_off_a_site": {"height_A": 0.03, "neighbours_A": {"Mo": [2.35, 2.45, 2.48, 2.59, 2.59, 2.66, 2.71, 3.05, 3.06]}, "next_atom_beyond_those_A": 3.59, "Voronoi_volume_A3": 14.7, "from_the_nearest_Mo_site_A": 1.85}, "Ti_to_that_A": 4.42, "host_atoms_well_off_their_sites": 1, "over_the_lowest_form_eV": {"r²SCAN": 1.45}}], "lowest_form_over_the_lowest_state_of_Ti_here_eV": {"r²SCAN": 1.32, "PBEsol": 1.33, "RPBE": 1.27}, "main_hops": [{"hop": 1, "between_forms": ["D", "E"], "atoms_that_move_A": [["Ti", 2.55]], "Ti_at_the_top": {"height_A": 0.06, "neighbours_A": {"Mo": [2.31, 2.44, 2.49, 2.6, 2.6, 2.64, 2.74, 3.06, 3.06]}, "next_atom_beyond_those_A": 3.55, "Voronoi_volume_A3": 14.6, "Bader_charge_e": 0.82}, "top": "Its higher end, as no barrier was found between the two.", "top_over_its_two_ends_eV": {"r²SCAN": [0.85, 0.0]}, "top_over_the_lowest_form_eV": {"r²SCAN": 1.36}}, {"hop": 2, "between_forms": ["F", "one that isn't listed"], "atoms_that_move_A": [["Mo", 1.36], ["Mo", 1.2], ["Mo", 1.0], ["Mo", 0.96], ["Mo", 0.94], ["Mo", 0.87]], "Mo_at_the_top": {"height_A": 1.66, "neighbours_A": {"Mo": [2.38, 2.46, 2.65, 2.76, 2.77, 2.86, 2.87, 2.9, 2.91]}, "next_atom_beyond_those_A": 3.22, "Voronoi_volume_A3": 15.6, "Bader_charge_e": -0.17}, "top_over_the_lowest_form_eV": {"r²SCAN": 1.49}}, {"hop": 3, "between_forms": ["C", "F"], "atoms_that_move_A": [["Mo", 1.3], ["Ti", 1.13]], "Ti_at_the_top": {"height_A": 1.23, "neighbours_A": {"Mo": [2.44, 2.52, 2.66, 2.66, 2.68, 2.82, 2.83, 2.91, 2.91, 2.99, 3.16]}, "next_atom_beyond_those_A": 3.66, "Voronoi_volume_A3": 15.4, "Bader_charge_e": 1.05}, "top_over_its_two_ends_eV": {"r²SCAN": [1.27, 0.14]}, "top_over_the_lowest_form_eV": {"r²SCAN": 1.59}}, {"hop": 4, "between_forms": ["D", "one that isn't listed"], "atoms_that_move_A": [["Ti", 2.59], ["Mo", 1.6], ["Mo", 1.39]], "Ti_at_the_top": {"height_A": 0.24, "neighbours_A": {"Mo": [2.3, 2.42, 2.5, 2.64, 2.65, 2.67, 2.9]}, "next_atom_beyond_those_A": 3.07, "Voronoi_volume_A3": 15.0, "Bader_charge_e": 0.86}, "top_over_the_lowest_form_eV": {"r²SCAN": 1.61}}], "lowest_route_along_[1-10]": {"hops_in_a_repeat": 2, "repeat_A": {"[1-10]": 4.46, "[33-2]": 0.0}, "highest_hop": 1, "migration_barrier_eV": {"r²SCAN": 1.36, "PBEsol": 1.29, "RPBE": 1.34}}, "lowest_route_along_[33-2]": {"hops_in_a_repeat": 11, "repeat_A": {"[1-10]": 2.23, "[33-2]": 7.39}, "highest_hop": 4, "migration_barrier_eV": {"r²SCAN": 1.61, "PBEsol": 1.53, "RPBE": 1.57}}}], "result": {"in the perfect crystal": {"carried_in_r²SCAN_by": "Ti in place of Mo, with one Mo vacancy", "activation_energy_eV": {"r²SCAN": 4.56, "PBEsol": 4.38, "RPBE": 4.09}}, "along [1-10]": {"carried_in_r²SCAN_by": "Ti as an interstitial, or on a site beside an interstitial Mo atom", "activation_energy_eV": {"r²SCAN": 2.68, "PBEsol": 2.62, "RPBE": 2.61}}, "along [33-2]": {"carried_in_r²SCAN_by": "Ti as an interstitial, or on a site beside an interstitial Mo atom", "activation_energy_eV": {"r²SCAN": 2.93, "PBEsol": 2.86, "RPBE": 2.84}}, "segregation_energy_eV_negative_if_bound": {"r²SCAN": -0.27, "PBEsol": -0.2, "RPBE": -0.27}, "easiest_top_over_the_lowest_state_in_the_perfect_crystal_eV": {"r²SCAN": 2.4, "PBEsol": 2.42, "RPBE": 2.34}, "easiest_direction_less_the_perfect_crystal_eV": {"r²SCAN": -1.88, "PBEsol": -1.76, "RPBE": -1.48}, "agreement": "The methods agree on the sign. In r²SCAN, PBEsol and RPBE the activation energy is lower along the boundary. They span 0.40 eV, or 21% of the largest.", "with_the_segregation_energy_counted": {"about": "That difference plus the segregation energy is the change in the activation energy of the flux of Ti, while it's dilute and in equilibrium with the perfect crystal. A strongly bound one soon fills its sites, and then gains less.", "easiest_direction_less_the_perfect_crystal_eV": {"r²SCAN": -2.16, "PBEsol": -1.97, "RPBE": -1.75}, "agreement": "The methods agree on the sign. In r²SCAN, PBEsol and RPBE that flux has a lower activation energy along the boundary. They span 0.41 eV, or 19% of the largest."}, "log10_rates": {"about": "The common logarithm of (kT/h) exp(−E/kT), per second, with that activation energy as E. The prefactor is assumed, and entropies and correlation are left out, so it may be off by a few powers of ten.", "at_100_C": {"easiest direction": {"r²SCAN": -23.3, "PBEsol": -22.5, "RPBE": -22.4, "spread": 0.9}, "perfect crystal": {"r²SCAN": -48.7, "PBEsol": -46.3, "RPBE": -42.3, "spread": 6.4}}, "at_400_C": {"easiest direction": {"r²SCAN": -6.9, "PBEsol": -6.5, "RPBE": -6.4, "spread": 0.5}, "perfect crystal": {"r²SCAN": -21.0, "PBEsol": -19.6, "RPBE": -17.5, "spread": 3.5}}}}, "structures": {"of": "Ti as an interstitial, or on a site beside an interstitial Mo atom, at the boundary, relaxed in r²SCAN", "cell_A": [[6.6838, 7.3892, 0.0], [-6.6838, 7.3892, 0.0], [0.0, 0.0, 27.1508]], "boundary_at_z_A": 13.58, "symbols": "Mo Mo Mo Mo Mo Mo Mo Mo Mo Mo Mo Mo Mo Mo Mo Mo Mo Mo Mo Mo Mo Mo Mo Mo Mo Mo Mo Mo Mo Mo Mo Mo Mo Mo Mo Mo Mo Mo Mo Mo Mo Mo Mo Mo Mo Mo Mo Mo Mo Mo Mo Mo Mo Mo Mo Mo Mo Mo Mo Mo Mo Mo Mo Mo Mo Mo Mo Mo Mo Mo Mo Mo Mo Mo Mo Mo Mo Mo Mo Mo Mo Mo Mo Mo Mo Mo Mo Mo Mo Mo Mo Mo Mo Mo Mo Mo Mo Mo Mo Mo Mo Mo Mo Mo Mo Mo Mo Mo Mo Mo Mo Mo Mo Mo Mo Mo Mo Mo Mo Mo Mo Mo Mo Mo Mo Mo Mo Mo Mo Mo Mo Mo Mo Mo Mo Mo Mo Mo Mo Mo Mo Mo Mo Mo Mo Mo Mo Mo Mo Mo Mo Mo Mo Mo Mo Mo Mo Mo Mo Mo Mo Mo Mo Mo Mo Mo Mo Mo Ti", "lowest_form_A": [[-1.11, 7.18, 0.16], [-1.11, 4.39, 0.2], [3.34, 1.75, 0.41], [1.11, 6.43, 1.46], [1.11, 3.72, 1.67], [1.11, 1.04, 25.18], [1.11, 3.63, 25.9], [1.11, 6.36, 26.04], [-3.34, 14.56, 0.16], [-3.34, 11.78, 0.2], [1.11, 9.14, 0.41], [-1.11, 13.82, 1.46], [-1.11, 11.11, 1.67], [-1.11, 8.43, 25.18], [-1.11, 11.02, 25.9], [-1.11, 13.75, 26.04], [1.11, 14.56, 0.16], [1.11, 11.78, 0.2], [5.57, 9.14, 0.41], [3.34, 13.82, 1.46], [3.34, 11.11, 1.67], [3.34, 8.43, 25.18], [3.34, 11.02, 25.9], [3.34, 13.75, 26.04], [1.12, 1.14, 2.27], [-1.11, 5.73, 2.74], [3.34, 3.08, 3.08], [3.35, 0.42, 3.64], [1.12, 5.06, 4.13], [1.12, 2.42, 4.55], [-1.11, 7.11, 5.06], [-1.11, 4.42, 5.53], [3.35, 1.76, 5.98], [1.12, 6.45, 6.46], [1.12, 3.76, 6.94], [1.12, 1.1, 7.37], [-1.09, 5.76, 7.9], [3.35, 3.09, 8.38], [3.38, 0.41, 8.79], [1.12, 5.08, 9.31], [1.12, 2.44, 9.75], [-1.09, 7.12, 10.18], [-0.98, 4.38, 10.99], [3.33, 1.72, 11.16], [1.15, 6.54, 11.44], [1.06, 4.76, 13.12], [3.32, 0.34, 13.7], [3.41, 2.98, 13.86], [-1.25, 5.66, 14.19], [1.11, 1.01, 15.04], [1.12, 3.65, 15.4], [1.1, 6.26, 15.9], [3.32, 1.64, 16.38], [-1.14, 4.31, 16.74], [-1.12, 6.97, 17.26], [1.1, 2.32, 17.77], [1.11, 4.98, 18.21], [3.34, 0.28, 18.69], [3.34, 2.98, 19.16], [-1.12, 5.64, 19.61], [1.11, 0.95, 20.1], [1.11, 3.64, 20.58], [1.11, 6.32, 21.06], [3.34, 1.64, 21.54], [-1.12, 4.3, 22.0], [-1.12, 6.98, 22.45], [1.11, 2.31, 22.95], [1.11, 4.94, 23.4], [3.34, 0.31, 23.84], [3.34, 2.97, 24.49], [-1.11, 5.62, 24.78], [-1.11, 8.52, 2.27], [-3.34, 13.12, 2.74], [1.12, 10.47, 3.08], [1.12, 7.8, 3.64], [-1.11, 12.45, 4.13], [-1.11, 9.81, 4.55], [-3.34, 14.5, 5.06], [-3.34, 11.81, 5.53], [1.12, 9.15, 5.97], [-1.12, 13.84, 6.46], [-1.12, 11.15, 6.95], [-1.1, 8.48, 7.41], [-3.35, 13.14, 7.9], [1.12, 10.51, 8.37], [1.12, 7.86, 8.79], [-1.13, 12.48, 9.32], [-1.12, 9.87, 9.79], [-3.34, 14.51, 10.18], [-3.46, 11.76, 11.0], [1.12, 9.24, 11.16], [-1.27, 13.71, 11.55], [-1.14, 11.14, 12.32], [-1.09, 8.45, 12.44], [1.12, 7.61, 13.72], [1.1, 10.33, 13.82], [1.12, -0.32, 12.46], [-1.13, 8.34, 15.04], [-1.14, 11.02, 15.31], [-1.1, 13.68, 15.88], [1.11, 9.02, 16.36], [-3.32, 11.7, 16.75], [-3.35, 14.36, 17.26], [-1.11, 9.69, 17.76], [-1.12, 12.36, 18.2], [1.11, 7.67, 18.7], [1.11, 10.36, 19.16], [-3.35, 13.03, 19.62], [-1.12, 8.33, 20.1], [-1.12, 11.03, 20.58], [-1.12, 13.71, 21.06], [1.11, 9.03, 21.54], [-3.34, 11.69, 21.99], [-3.34, 14.37, 22.45], [-1.12, 9.7, 22.95], [-1.12, 12.32, 23.4], [1.11, 7.7, 23.84], [1.11, 10.36, 24.49], [-3.34, 13.01, 24.78], [3.34, 8.53, 2.27], [1.12, 13.12, 2.74], [5.57, 10.47, 3.08], [5.57, 7.8, 3.64], [3.35, 12.45, 4.13], [3.35, 9.81, 4.55], [1.12, 14.5, 5.04], [1.12, 11.81, 5.52], [5.57, 9.15, 5.98], [3.36, 13.84, 6.46], [3.35, 11.15, 6.95], [3.34, 8.48, 7.41], [1.12, 13.14, 7.86], [5.57, 10.48, 8.38], [5.55, 7.8, 8.79], [3.37, 12.48, 9.32], [3.36, 9.88, 9.79], [1.13, 14.51, 10.02], [1.12, 11.86, 10.86], [5.59, 9.12, 11.16], [3.54, 13.71, 11.55], [3.36, 11.16, 12.33], [3.33, 8.48, 12.45], [5.59, 7.73, 13.71], [5.48, 10.4, 13.87], [1.1, 12.91, 14.41], [3.34, 8.36, 15.05], [3.33, 11.01, 15.32], [3.32, 13.68, 15.87], [5.57, 9.04, 16.38], [1.11, 11.66, 16.75], [1.1, 14.36, 17.28], [3.34, 9.7, 17.77], [3.33, 12.36, 18.2], [5.56, 7.67, 18.7], [5.56, 10.36, 19.17], [1.11, 13.03, 19.62], [3.34, 8.33, 20.1], [3.34, 11.03, 20.58], [3.34, 13.71, 21.06], [5.57, 9.03, 21.54], [1.11, 11.69, 21.99], [1.11, 14.37, 22.45], [3.34, 9.7, 22.96], [3.34, 12.33, 23.4], [5.57, 7.7, 23.84], [5.57, 10.36, 24.48], [1.11, 13.01, 24.78], [1.11, 2.27, 12.57], [-3.22, 13.05, 14.07]], "top_of_the_easiest_route_A": [[-1.11, 7.18, 0.16], [-1.11, 4.39, 0.2], [3.34, 1.75, 0.41], [1.11, 6.43, 1.46], [1.11, 3.72, 1.67], [1.11, 1.04, 25.18], [1.11, 3.63, 25.9], [1.11, 6.36, 26.04], [-3.34, 14.56, 0.16], [-3.34, 11.78, 0.2], [1.11, 9.14, 0.41], [-1.11, 13.82, 1.46], [-1.11, 11.11, 1.67], [-1.11, 8.43, 25.18], [-1.11, 11.02, 25.9], [-1.11, 13.75, 26.04], [1.11, 14.56, 0.16], [1.11, 11.78, 0.2], [5.57, 9.14, 0.41], [3.34, 13.82, 1.46], [3.34, 11.11, 1.67], [3.34, 8.43, 25.18], [3.34, 11.02, 25.9], [3.34, 13.75, 26.04], [1.11, 1.13, 2.27], [-1.11, 5.72, 2.74], [3.34, 3.08, 3.08], [3.34, 0.41, 3.64], [1.11, 5.05, 4.13], [1.11, 2.41, 4.56], [-1.12, 7.1, 5.05], [-1.11, 4.4, 5.53], [3.34, 1.75, 5.97], [1.11, 6.43, 6.46], [1.12, 3.75, 6.95], [1.12, 1.06, 7.42], [-1.12, 5.74, 7.9], [3.34, 3.1, 8.36], [3.34, 0.43, 8.79], [1.11, 5.08, 9.35], [1.12, 2.46, 9.78], [-1.12, 7.1, 10.2], [-1.12, 4.42, 10.84], [3.34, 1.84, 11.16], [1.08, 6.35, 11.6], [1.09, 3.79, 12.34], [1.11, 1.06, 12.44], [3.34, 0.38, 13.73], [3.34, 3.03, 13.8], [-0.93, 5.72, 14.29], [1.12, 1.01, 15.06], [1.13, 3.66, 15.3], [1.12, 6.29, 15.86], [3.34, 1.7, 16.4], [-1.1, 4.33, 16.74], [-1.11, 7.01, 17.29], [1.11, 2.34, 17.77], [1.12, 5.0, 18.18], [3.34, 0.31, 18.71], [3.34, 3.0, 19.17], [-1.11, 5.66, 19.61], [1.11, 0.97, 20.1], [1.12, 3.66, 20.58], [1.12, 6.34, 21.05], [3.34, 1.65, 21.54], [-1.11, 4.31, 21.99], [-1.12, 6.99, 22.45], [1.11, 2.32, 22.96], [1.11, 4.94, 23.4], [3.34, 0.31, 23.85], [3.34, 2.98, 24.48], [-1.12, 5.62, 24.78], [-1.12, 8.52, 2.27], [-3.34, 13.11, 2.74], [1.11, 10.46, 3.08], [1.11, 7.8, 3.64], [-1.11, 12.44, 4.13], [-1.12, 9.8, 4.56], [-3.34, 14.48, 5.06], [-3.34, 11.8, 5.53], [1.11, 9.13, 5.97], [-1.11, 13.82, 6.46], [-1.12, 11.14, 6.95], [-1.12, 8.45, 7.42], [-3.34, 13.13, 7.91], [1.1, 10.46, 8.36], [1.1, 7.78, 8.81], [-1.11, 12.48, 9.35], [-1.12, 9.85, 9.78], [-3.34, 14.45, 10.21], [-3.34, 11.82, 10.9], [1.07, 9.12, 11.14], [-1.08, 13.74, 11.6], [-1.09, 11.18, 12.34], [-1.12, 8.45, 12.44], [1.11, 7.71, 13.72], [1.11, 10.45, 13.78], [-3.34, 13.06, 14.11], [-1.12, 8.4, 15.06], [-1.13, 11.05, 15.3], [-1.12, 13.68, 15.86], [1.11, 9.06, 16.36], [-3.34, 11.72, 16.7], [-3.34, 14.39, 17.26], [-1.12, 9.73, 17.77], [-1.12, 12.38, 18.18], [1.12, 7.69, 18.68], [1.11, 10.38, 19.16], [-3.34, 13.05, 19.6], [-1.11, 8.36, 20.1], [-1.12, 11.04, 20.58], [-1.12, 13.73, 21.05], [1.11, 9.04, 21.53], [-3.34, 11.7, 21.99], [-3.34, 14.38, 22.44], [-1.11, 9.71, 22.96], [-1.11, 12.33, 23.4], [1.12, 7.7, 23.84], [1.12, 10.37, 24.48], [-3.34, 13.02, 24.78], [3.34, 8.52, 2.27], [1.12, 13.11, 2.74], [5.57, 10.47, 3.08], [5.57, 7.8, 3.64], [3.34, 12.44, 4.13], [3.34, 9.8, 4.55], [1.12, 14.48, 5.05], [1.11, 11.8, 5.53], [5.57, 9.13, 5.97], [3.34, 13.82, 6.45], [3.34, 11.13, 6.93], [3.34, 8.43, 7.4], [1.12, 13.13, 7.9], [5.58, 10.46, 8.36], [5.58, 7.78, 8.81], [3.34, 12.45, 9.28], [3.34, 9.76, 9.7], [1.12, 14.49, 10.2], [1.11, 11.8, 10.84], [5.61, 9.12, 11.14], [3.34, 13.88, 11.42], [3.34, 10.81, 11.97], [3.34, 8.27, 12.43], [5.57, 7.71, 13.72], [5.57, 10.45, 13.78], [0.93, 13.11, 14.29], [3.34, 8.36, 15.04], [3.34, 11.01, 15.42], [3.34, 13.75, 15.96], [5.57, 9.06, 16.36], [1.1, 11.72, 16.74], [1.11, 14.4, 17.29], [3.34, 9.72, 17.77], [3.34, 12.38, 18.21], [5.57, 7.69, 18.68], [5.57, 10.38, 19.16], [1.11, 13.05, 19.61], [3.34, 8.35, 20.09], [3.34, 11.04, 20.58], [3.34, 13.73, 21.06], [5.57, 9.04, 21.53], [1.11, 11.7, 21.99], [1.11, 14.38, 22.45], [3.34, 9.71, 22.95], [3.34, 12.33, 23.4], [5.57, 7.7, 23.84], [5.57, 10.37, 24.48], [1.11, 13.01, 24.78], [3.34, -2.25, 13.51]]}, "run_times": ["search for forms and paths on the learned potential PET-MAD, 18 runs (127 to 169 atoms): 2 to 3,904 s each on 8 vCPUs (AMD EPYC, Intel Xeon).", "search for forms and paths on the learned potential PET-MAD, 2 runs (167 to 169 atoms): 4,077 to 11,907 s each on 16 vCPUs (AMD EPYC).", "force constants on the learned potential PET-MAD, from which DFT's optimiser starts, 16 runs (168 to 169 atoms): 53 to 197 s each on 8 vCPUs (AMD EPYC, Intel Xeon).", "r²SCAN relaxations of forms, paths and saddles in the DFT code, 19 runs (168 to 169 atoms): 17 to 223 s each on one H100.", "r²SCAN single point, with a search for lower electronic states, in the DFT code, 12 runs (127 to 169 atoms): 36 to 60 s each on one H100.", "PBEsol stresses of the perfect crystal, for its lattice, in the DFT code (1 atoms): 5 s on 16 vCPUs (AMD EPYC).", "PBEsol single point, with a search for lower electronic states, in the DFT code, 6 runs (168 to 169 atoms): 26 to 31 s each on one H100.", "RPBE stresses of the perfect crystal, for its lattice, in the DFT code (1 atoms): 4 s on 16 vCPUs (AMD EPYC).", "RPBE single point, with a search for lower electronic states, in the DFT code, 6 runs (168 to 169 atoms): 25 to 29 s each on one H100.", "r²SCAN single point, with a search for lower electronic states, in the DFT code, 7 runs (127 to 168 atoms): 33 to 50 s each on one H200.", "r²SCAN relaxations of forms, paths and saddles in the DFT code, 8 runs (127 to 128 atoms): 226 to 912 s each on 8 vCPUs (AMD EPYC).", "PBEsol single point, with a search for lower electronic states, in the DFT code (128 atoms): 35 s on one H200.", "RPBE single point, with a search for lower electronic states, in the DFT code (128 atoms): 23 s on one H200.", "PBEsol single point, with a search for lower electronic states, in the DFT code, 4 runs (127 to 128 atoms): 105 to 200 s each on 16 vCPUs (AMD EPYC).", "RPBE single point, with a search for lower electronic states, in the DFT code, 4 runs (127 to 128 atoms): 136 to 144 s each on 16 vCPUs (AMD EPYC).", "r²SCAN single point, with a search for lower electronic states, in the DFT code (128 atoms): 265 s on 16 vCPUs (AMD EPYC)."]}